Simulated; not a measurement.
{"material": "amorphous Si₄₅Al₃₈Sc₁₇ oxynitride with 35% N", "family": "silicate, aluminate and oxynitride glasses", "design": {"Al": 38, "Mg": 0, "Sr": 0, "La": 0, "Y": 0, "Sc": 17, "Ta": 0, "Ti": 0, "nitrogen": 35}, "nominal_atomic_percent": {"Si": 18.23, "Al": 15.4, "Sc": 6.89, "O": 38.66, "N": 20.82}, "method": "One small cell of this glass, which a learned potential quenched from the melt. r²SCAN in the DFT code relaxed the atoms without spin, in a cell whose volume the potential had set, and HSE06 was run on the result. A gap lies between a cell's highest filled and lowest empty levels at Γ, so tail and defect states count. The formation energy is from the elements' crystals and O₂ and N₂ molecules, with no correction. The quench is many orders of magnitude faster than any real melt's, and the glass has no hydrogen or pores, so a deposited film may be denser or lighter. This composition may crystallise, unmix or lose nitrogen when it is really melted.", "check_against_measurements": "None of these values has been checked against measurements.", "atoms_in_the_cell": {"Al": 12, "N": 16, "O": 31, "Sc": 6, "Si": 14}, "shows_crystalline_order": false, "formation_energy_ev_per_atom": -2.436, "r2scan_gap_ev": 3.777, "hse06_gap_ev": 4.881, "relaxation": {"converged": true, "steps": 10, "energy_change_ev": -0.125, "largest_force_left_ev_per_angstrom": 0.044}, "structure_from_the_learned_potential": {"cubic_cell_side_angstrom": 9.803, "positions_angstrom": {"Al": [[4.505, 8.223, 2.034], [6.857, 8.463, 6.368], [3.899, 1.896, 7.32], [1.384, 6.423, 6.514], [1.818, 0.412, 1.684], [5.788, 3.877, 6.117], [6.4, 6.119, 8.188], [9.497, 7.466, 4.796], [7.23, 1.422, 7.313], [5.846, 3.256, 9.225], [4.352, 5.633, 0.785], [7.347, 7.691, 3.224]], "N": [[4.103, 3.089, 5.929], [4.424, 3.876, 0.367], [1.018, 6.155, 8.31], [3.023, 5.828, 5.839], [5.641, 5.461, 5.096], [1.217, 8.157, 5.627], [5.441, 7.327, 7.174], [5.713, 3.551, 3.107], [8.912, 5.849, 0.619], [3.439, 0.183, 6.653], [2.205, 8.536, 8.25], [2.521, 3.878, 3.812], [6.123, 8.864, 2.644], [4.388, 6.299, 2.541], [7.099, 5.909, 2.713], [1.277, 5.993, 2.527]], "O": [[0.744, 0.691, 7.249], [8.473, 1.746, 8.559], [8.076, 6.471, 7.959], [3.373, 6.824, 9.7], [4.26, 7.965, 4.909], [9.208, 4.111, 8.111], [2.795, 8.696, 2.264], [1.828, 3.826, 0.993], [9.462, 2.23, 4.965], [7.775, 7.86, 4.991], [5.968, 4.459, 7.855], [7.986, 1.899, 2.768], [5.916, 0.043, 5.794], [9.802, 5.837, 5.475], [0.714, 0.905, 2.943], [5.571, 1.81, 8.145], [7.772, 9.256, 0.501], [7.23, 2.855, 6.2], [9.168, 7.67, 2.937], [2.827, 2.305, 8.722], [3.143, 1.68, 1.565], [5.025, 9.028, 0.4], [0.799, 7.849, 0.611], [6.12, 6.061, 0.174], [0.872, 0.863, 0.208], [1.447, 3.676, 6.451], [7.749, 9.472, 7.432], [6.083, 1.512, 1.173], [3.983, 0.591, 3.98], [7.137, 3.763, 0.813], [0.016, 3.564, 2.77]], "Sc": [[2.621, 7.06, 3.664], [4.205, 8.628, 8.414], [3.964, 2.447, 3.465], [0.631, 2.356, 8.451], [9.212, 3.849, 5.984], [9.172, 9.679, 9.005]], "Si": [[9.506, 2.06, 3.384], [1.442, 4.314, 2.567], [3.086, 2.902, 0.454], [1.838, 7.272, 9.236], [6.761, 2.688, 2.111], [4.595, 6.569, 5.825], [4.409, 9.616, 5.284], [5.644, 5.279, 3.385], [6.396, 9.672, 1.187], [0.092, 6.808, 1.691], [1.781, 9.334, 6.808], [7.364, 5.427, 1.142], [9.274, 5.626, 8.701], [2.739, 4.077, 5.526]]}}, "structure_relaxed_by_dft": {"cubic_cell_side_angstrom": 9.803, "positions_angstrom": {"Al": [[4.507, 8.217, 2.032], [6.848, 8.459, 6.354], [3.854, 1.948, 7.29], [1.38, 6.422, 6.483], [1.806, 0.386, 1.7], [5.796, 3.871, 6.107], [6.379, 6.11, 8.189], [9.508, 7.493, 4.809], [7.208, 1.403, 7.295], [5.84, 3.235, 9.239], [4.35, 5.599, 0.802], [7.361, 7.69, 3.216]], "N": [[4.111, 3.11, 5.896], [4.415, 3.842, 0.386], [0.992, 6.237, 8.277], [3.02, 5.846, 5.783], [5.658, 5.487, 5.111], [1.192, 8.166, 5.683], [5.436, 7.342, 7.178], [5.759, 3.541, 3.149], [8.909, 5.886, 0.593], [3.408, 0.243, 6.612], [2.311, 8.556, 8.26], [2.548, 3.897, 3.773], [6.124, 8.84, 2.644], [4.418, 6.277, 2.55], [7.128, 5.898, 2.729], [1.271, 5.973, 2.507]], "O": [[0.713, 0.673, 7.311], [8.422, 1.717, 8.598], [8.056, 6.422, 7.919], [3.347, 6.767, 9.761], [4.245, 7.983, 4.913], [9.258, 4.098, 8.132], [2.79, 8.658, 2.291], [1.806, 3.793, 0.977], [9.454, 2.213, 4.98], [7.776, 7.861, 4.979], [5.942, 4.444, 7.869], [8.013, 1.854, 2.763], [5.9, 0.053, 5.813], [9.792, 5.84, 5.443], [0.738, 0.891, 2.975], [5.532, 1.793, 8.138], [7.733, 9.242, 0.504], [7.236, 2.854, 6.226], [9.176, 7.687, 2.911], [2.78, 2.321, 8.705], [3.129, 1.653, 1.544], [4.995, 9.067, 0.42], [0.821, 7.868, 0.598], [6.122, 6.049, 0.18], [0.819, 0.862, 0.243], [1.468, 3.721, 6.418], [7.729, 9.462, 7.433], [6.085, 1.525, 1.196], [4.007, 0.617, 3.958], [7.158, 3.766, 0.831], [0.016, 3.554, 2.8]], "Sc": [[2.656, 6.965, 3.63], [4.276, 8.794, 8.349], [3.987, 2.457, 3.426], [0.59, 2.312, 8.54], [9.259, 3.857, 5.969], [9.122, 9.654, 9.023]], "Si": [[9.519, 2.046, 3.403], [1.432, 4.292, 2.547], [3.068, 2.879, 0.441], [1.88, 7.287, 9.231], [6.797, 2.685, 2.134], [4.584, 6.597, 5.832], [4.394, 9.636, 5.26], [5.679, 5.263, 3.408], [6.377, 9.673, 1.208], [0.109, 6.822, 1.669], [1.778, 9.352, 6.83], [7.378, 5.439, 1.148], [9.282, 5.629, 8.676], [2.757, 4.097, 5.483]]}}, "run_times": ["a learned potential's quench at 7 K/ps in LAMMPS, 4 melts to a run, 4 runs (400 to 402 atoms): 5,781 to 5,871 s each on 4 vCPUs (AMD EPYC).", "a learned potential's quench of 6 small cells in LAMMPS (79 atoms): 314 s on 4 vCPUs (AMD EPYC).", "r²SCAN relaxation, 6 runs (79 atoms): 18 to 86 s each on 16 vCPUs (Intel Xeon).", "r²SCAN single point, 6 runs (79 atoms): 6 to 18 s each on 16 vCPUs (Intel Xeon).", "HSE06 single point, 6 runs (79 atoms): 14 to 35 s each on 16 vCPUs (Intel Xeon)."]}